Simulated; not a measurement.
{"formula": "TiNb2S4", "space_group": "C2/m", "property": "orbital make-up of the electronic states", "method": {"name": "r²SCAN, with Löwdin's projections of the states", "program": "our DFT code", "known_error": "In our tests on 61 crystals, our DFT code and VASP agreed within 0.05 eV on a centre and 1 point on a share nine times in ten, but another choice of orbitals often changes a share by 10 to 60% of itself, and typically moves a centre by 0.1 eV, or by 0.3 for an early metal's d and 0.7 for a metal's p."}, "notes": ["Our DFT code projects the states on free atoms' orbitals, made orthogonal by Löwdin's method, and our own script averages over energy, so counts and shares are approximate.", "A shell's centre is the mean energy of the middle 80% of its filled states, over all its element's atoms, and its marks are the means around their 10% and 90% points. Its count includes its share of the bonds, so a formally empty shell has one too.", "Energies are from the Fermi level, and states are counted down to −17 eV. A shell may have gaps between its marks, so its centre is a mean and needn't be a level. Weight in a distant band can pull a mark far out, and the centre too.", "Densities of states are of both spins, and are converged to about 5%, except beside narrow peaks and in dips. Those at the Fermi level are averaged over about 0.1 eV, so beside a steep edge they take in its tail.", "The rest of the states lies in shells that aren't named, such as most elements' outer s, or in no orbital, as between the atoms. Most metals' empty p shells aren't projected on, so their neighbours' counts and shares take in part of that weight.", "The remaining notes are on the crystal's structure and ground state.", "Without a U, r²SCAN can turn an insulating sulfide or selenide with moments into a metal, as r²SCAN did GaV₄S₈ in our tests, though most such metals had no gap in HSE06 either.", "r²SCAN can give a metal moments that are too large, or that the real one lacks, and can choose the wrong order."], "values": {"filled_shells": {"Ti 3d": {"electrons_per_atom": 2.7, "centre_eV": -2.61, "lower_mark_eV": -7.5, "upper_mark_eV": -0.2}, "Nb 4d": {"electrons_per_atom": 4.2, "centre_eV": -3.06, "lower_mark_eV": null, "upper_mark_eV": -0.5}, "S 3p": {"electrons_per_atom": 4.5, "centre_eV": -4.38, "lower_mark_eV": -6.2, "upper_mark_eV": -2.6}}, "states_at_the_fermi_level_per_eV_per_atom": 0.32, "mean_states_per_eV_per_atom_in_ranges_from_the_fermi_level": {"−1.5 to 0 eV": 0.54, "−0.3 to 0 eV": 0.56, "0 to 0.3 eV": 0.41, "0 to 1.5 eV": 0.52}, "shares_at_the_fermi_level_percent": {"Ti 3d": 49, "Nb 4d": 36, "S 3p": 11, "the rest": 4}, "states_at_the_fermi_level_per_eV_per_atom_of_its_element": {"Ti 3d": 1.1, "Nb 4d": 0.4, "S 3p": 0.063}}, "structure": {"cell": {"a": 13.316, "b": 3.376, "c": 6.053, "beta": 114.77}, "sites": [["Ti", "2a", 0, 0, 0], ["Nb", "4i", 0.259, 0, 0.3183], ["S", "4i", 0.1055, 0, 0.4435], ["S", "4i", 0.3635, 0, 0.0202]], "relaxed_in": "r²SCAN", "starting_structure": "a guess, made by putting other elements into a known structure and scaling its cell"}, "ground_state": {"method": "r²SCAN", "program": "our DFT code", "energy_above_hull_meV_per_atom": 33, "magnetic_order": "ferromagnetic"}, "notes_on_the_results": {"notes": ["Part of Nb 4d lies far down, among the s bands, which pull its lower mark down to −8.8 eV, so that isn't given as a value.", "Within 1.5 eV of the Fermi level the density of states, per eV and atom and averaged over about 0.1 eV, is highest (0.90) at +1.10 eV. Within 1.5 eV of the Fermi level it is lowest (0.22) at −0.65 eV."]}, "run_times": {"this_property": ["Our DFT code, r²SCAN single point with density of states (7 atoms, 847 k-points, 4,800-point k-mesh for the density of states, spin-polarised): 66 s on 16 vCPUs (AMD EPYC)."]}}